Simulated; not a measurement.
{"series": "Reactions with NH3 in the gas: protolysis, by its H–NH2, at a precursor's F", "what_changes": "the precursor, which may be a fragment of one or the product of its earlier exchanges, and may never have been made", "about": "These values are gathered from the members' own records, and the series may have further members that aren't given here. A pair of members is compared in the methods that have both. The methods disagree on it if two put it in opposite orders, each by more than any stated margin, and it's otherwise too close to tell if one is within that margin. Signs are counted likewise. A percentage is null where the mean size is within the margin. Agreement between methods doesn't show that they're right.", "quantities": [{"quantity": "the reaction's enthalpy at 298 K, in kJ/mol", "methods_and_checks": ["Single points in def2-TZVPD in PySCF, on ωB97X-D3(BJ) structures (or in a few cases ωB97X-V's) that the learned potential OrbMol-v2 proposed, with harmonic thermal terms. Each is one reaction of free molecules in the gas, which was listed by rule, and the pair may react faster in another way. Against measurements on small molecules, ωB97M-V missed three of our five marks. Its reaction enthalpies are off by 7 kJ/mol on average (8%) in 27 cases with no transition metal, which passed, and by 20 (24%) in 14 with one, which missed. Its 16 rates of abstraction are off threefold on average, which passed. Its 12 other rates are off twentyfold, and their changes between like cases by 106%, which missed. The worst are its only two of transition metals: Ti(NMe2)4 with NH3 is ten million times too slow, for no known reason, and Fe(CO)4 with H2, which changes spin, 20,000 times too fast. Its 20 activation energies are off by 7 kJ/mol (42%), which missed. In that order CCSD(T), which lacks that Ti case, is off by 6%, 16%, elevenfold, eightfold and 21%. Four more cases have no calculated rate. Nearly all the rates are of silanes and germanes, and none is of Mo, W, Ru, Rh or Ir, nor of an exchange between centres, a silylation, an addition to an oxo or a transfer of O."], "members": [{"member": "Al(NH2)2F + NH3 → Al(NH2)3 + HF", "ωB97M-V": 102.5, "PW6B95-D3(BJ)": 104.9, "PBE0-D3(BJ)": 100.3, "r²SCAN-D4": 106.5}, {"member": "Al(NH2)F2 + NH3 → Al(NH2)2F + HF", "note": "Its own record has doubts.", "ωB97M-V": 90.3, "PW6B95-D3(BJ)": 92.2, "PBE0-D3(BJ)": 88.0, "r²SCAN-D4": 94.1}, {"member": "Ga(NH2)F2 + NH3 → Ga(NH2)2F + HF", "note": "Its own record has doubts.", "ωB97M-V": 42.6, "PW6B95-D3(BJ)": 45.0, "PBE0-D3(BJ)": 40.9, "r²SCAN-D4": 47.6}, {"member": "Hf(NH2)2F2 + NH3 → Hf(NH2)3F + HF", "ωB97M-V": 114.0, "PW6B95-D3(BJ)": 115.5, "PBE0-D3(BJ)": 112.0, "r²SCAN-D4": 119.6}, {"member": "Hf(NH2)3F + NH3 → Hf(NH2)4 + HF", "ωB97M-V": 122.5, "PW6B95-D3(BJ)": 124.5, "PBE0-D3(BJ)": 120.9, "r²SCAN-D4": 128.3}, {"member": "Hf(NH2)F3 + NH3 → Hf(NH2)2F2 + HF", "ωB97M-V": 110.8, "PW6B95-D3(BJ)": 111.5, "PBE0-D3(BJ)": 108.2, "r²SCAN-D4": 116.3}, {"member": "In(NH2)2F + NH3 → In(NH2)3 + HF", "ωB97M-V": 61.9, "PW6B95-D3(BJ)": 65.3, "PBE0-D3(BJ)": 60.8, "r²SCAN-D4": 69.3}, {"member": "In(NH2)F2 + NH3 → In(NH2)2F + HF", "note": "Its own record has doubts.", "ωB97M-V": 41.7, "PW6B95-D3(BJ)": 43.6, "PBE0-D3(BJ)": 39.5, "r²SCAN-D4": 47.2}, {"member": "Ir(NH2)2F4 + NH3 → Ir(NH2)3F3 + HF (Ir(NH2)2F4 as a quartet)", "note": "Its own record has doubts.", "ωB97M-V": -16.1, "PW6B95-D3(BJ)": -25.4, "PBE0-D3(BJ)": -22.0, "r²SCAN-D4": -12.4}, {"member": "Ir(NH2)3F3 + NH3 → Ir(NH2)4F2 + HF", "note": "Its own record has doubts.", "ωB97M-V": -25.9, "PW6B95-D3(BJ)": -26.3, "PBE0-D3(BJ)": -30.1, "r²SCAN-D4": -17.2}, {"member": "Ir(NH2)F5 + NH3 → Ir(NH2)2F4 + HF (Ir(NH2)F5 as a quartet) (Ir(NH2)2F4 as a quartet)", "note": "Its own record has doubts.", "ωB97M-V": -81.2, "PW6B95-D3(BJ)": -76.4, "PBE0-D3(BJ)": -75.0, "r²SCAN-D4": -49.4}, {"member": "Mo(NH2)2F4 + NH3 → Mo(NH2)3F3 + HF", "ωB97M-V": 33.8, "PW6B95-D3(BJ)": 31.0, "PBE0-D3(BJ)": 28.9, "r²SCAN-D4": 43.3}, {"member": "Mo(NH2)F5 + NH3 → Mo(NH2)2F4 + HF", "ωB97M-V": 25.7, "PW6B95-D3(BJ)": 21.8, "PBE0-D3(BJ)": 21.4, "r²SCAN-D4": 36.1}, {"member": "Nb(NH2)2F3 + NH3 → Nb(NH2)3F2 + HF", "ωB97M-V": 88.2, "PW6B95-D3(BJ)": 85.8, "PBE0-D3(BJ)": 83.0, "r²SCAN-D4": 92.1}, {"member": "Nb(NH2)3F2 + NH3 → Nb(NH2)4F + HF", "ωB97M-V": 102.6, "PW6B95-D3(BJ)": 100.7, "PBE0-D3(BJ)": 97.6, "r²SCAN-D4": 107.8}, {"member": "Nb(NH2)F4 + NH3 → Nb(NH2)2F3 + HF", "ωB97M-V": 74.2, "PW6B95-D3(BJ)": 75.4, "PBE0-D3(BJ)": 73.2, "r²SCAN-D4": 83.5}, {"member": "Pt(NH2)2F4 + NH3 → Pt(NH2)3F3 + HF", "note": "Its own record has doubts.", "ωB97M-V": -33.1, "PW6B95-D3(BJ)": -51.2, "PBE0-D3(BJ)": -50.8, "r²SCAN-D4": -52.4}, {"member": "Pt(NH2)3F3 + NH3 → Pt(NH2)4F2 + HF", "note": "Its own record has doubts.", "ωB97M-V": 3.7, "PW6B95-D3(BJ)": 7.4, "PBE0-D3(BJ)": 1.9, "r²SCAN-D4": 13.9}, {"member": "Pt(NH2)F5 + NH3 → Pt(NH2)2F4 + HF (Pt(NH2)F5 as a triplet)", "note": "Its own record has doubts.", "ωB97M-V": -128.5, "PW6B95-D3(BJ)": -120.3, "PBE0-D3(BJ)": -119.4, "r²SCAN-D4": -89.0}, {"member": "Rh(NH2)2F4 + NH3 → Rh(NH2)3F3 + HF (Rh(NH2)2F4 as a quartet)", "note": "Its own record has doubts.", "ωB97M-V": -29.2, "PW6B95-D3(BJ)": -32.8, "PBE0-D3(BJ)": -27.0, "r²SCAN-D4": -4.0}, {"member": "Rh(NH2)3F3 + NH3 → Rh(NH2)4F2 + HF", "note": "Its own record has doubts.", "ωB97M-V": 1.8, "PW6B95-D3(BJ)": -10.6, "PBE0-D3(BJ)": -12.6, "r²SCAN-D4": -6.0}, {"member": "Rh(NH2)F5 + NH3 → Rh(NH2)2F4 + HF (Rh(NH2)2F4 as a quartet)", "note": "Its own record has doubts.", "ωB97M-V": -143.2, "PW6B95-D3(BJ)": -133.4, "PBE0-D3(BJ)": -131.4, "r²SCAN-D4": -104.9}, {"member": "Ru(NH2)2F3 + NH3 → Ru(NH2)3F2 + HF", "ωB97M-V": -1.2, "PW6B95-D3(BJ)": -1.3, "PBE0-D3(BJ)": -5.0, "r²SCAN-D4": 7.1}, {"member": "Ru(NH2)F4 + NH3 → Ru(NH2)2F3 + HF", "note": "Its own record has doubts.", "ωB97M-V": -61.7, "PW6B95-D3(BJ)": -63.3, "PBE0-D3(BJ)": -65.6, "r²SCAN-D4": -52.3}, {"member": "RuO(NH2)2F2 + NH3 → RuO(NH2)3F + HF", "ωB97M-V": 8.1, "PW6B95-D3(BJ)": 2.7, "PBE0-D3(BJ)": -3.1, "r²SCAN-D4": 5.7}, {"member": "RuO(NH2)F3 + NH3 → RuO(NH2)2F2 + HF", "note": "Its own record has doubts.", "ωB97M-V": -37.5, "PW6B95-D3(BJ)": -37.9, "PBE0-D3(BJ)": -40.0, "r²SCAN-D4": -26.2}, {"member": "SiF(NH2)3 + NH3 → Si(NH2)4 + HF", "note": "Its own record has doubts.", "ωB97M-V": 93.0, "PW6B95-D3(BJ)": 95.3, "PBE0-D3(BJ)": 89.2, "r²SCAN-D4": 97.3}, {"member": "SiF2(NH2)2 + NH3 → SiF(NH2)3 + HF", "ωB97M-V": 90.0, "PW6B95-D3(BJ)": 92.0, "PBE0-D3(BJ)": 86.4, "r²SCAN-D4": 94.6}, {"member": "SiF3NH2 + NH3 → SiF2(NH2)2 + HF", "ωB97M-V": 70.8, "PW6B95-D3(BJ)": 72.3, "PBE0-D3(BJ)": 67.5, "r²SCAN-D4": 76.0}, {"member": "Ta(NH2)2F3 + NH3 → Ta(NH2)3F2 + HF", "ωB97M-V": 89.1, "PW6B95-D3(BJ)": 91.6, "PBE0-D3(BJ)": 88.3, "r²SCAN-D4": 98.0}, {"member": "Ta(NH2)3F2 + NH3 → Ta(NH2)4F + HF", "ωB97M-V": 111.3, "PW6B95-D3(BJ)": 106.0, "PBE0-D3(BJ)": 102.4, "r²SCAN-D4": 112.0}, {"member": "Ta(NH2)F4 + NH3 → Ta(NH2)2F3 + HF", "ωB97M-V": 73.5, "PW6B95-D3(BJ)": 75.0, "PBE0-D3(BJ)": 72.3, "r²SCAN-D4": 82.2}, {"member": "Ti(NH2)2F2 + NH3 → Ti(NH2)3F + HF", "ωB97M-V": 104.0, "PW6B95-D3(BJ)": 104.9, "PBE0-D3(BJ)": 102.5, "r²SCAN-D4": 111.2}, {"member": "Ti(NH2)3F + NH3 → Ti(NH2)4 + HF", "ωB97M-V": 117.4, "PW6B95-D3(BJ)": 119.1, "PBE0-D3(BJ)": 116.3, "r²SCAN-D4": 124.7}, {"member": "Ti(NH2)F3 + NH3 → Ti(NH2)2F2 + HF", "ωB97M-V": 98.2, "PW6B95-D3(BJ)": 98.1, "PBE0-D3(BJ)": 96.2, "r²SCAN-D4": 105.2}, {"member": "W(NH2)2F4 + NH3 → W(NH2)3F3 + HF", "ωB97M-V": 46.8, "PW6B95-D3(BJ)": 44.0, "PBE0-D3(BJ)": 41.5, "r²SCAN-D4": 54.5}, {"member": "W(NH2)3F3 + NH3 → W(NH2)4F2 + HF", "ωB97M-V": 84.6, "PW6B95-D3(BJ)": 84.6, "PBE0-D3(BJ)": 84.0, "r²SCAN-D4": 94.6}, {"member": "W(NH2)F5 + NH3 → W(NH2)2F4 + HF", "ωB97M-V": 42.0, "PW6B95-D3(BJ)": 38.5, "PBE0-D3(BJ)": 36.9, "r²SCAN-D4": 50.0}, {"member": "WO(NH2)2F2 + NH3 → WO(NH2)3F + HF", "ωB97M-V": 43.3, "PW6B95-D3(BJ)": 44.7, "PBE0-D3(BJ)": 41.9, "r²SCAN-D4": 53.3}, {"member": "WO(NH2)3F + NH3 → WO(NH2)4 + HF", "ωB97M-V": 118.5, "PW6B95-D3(BJ)": 115.8, "PBE0-D3(BJ)": 109.5, "r²SCAN-D4": 119.5}, {"member": "WO(NH2)F3 + NH3 → WO(NH2)2F2 + HF", "ωB97M-V": 41.9, "PW6B95-D3(BJ)": 39.6, "PBE0-D3(BJ)": 38.4, "r²SCAN-D4": 51.6}, {"member": "Zr(NH2)2F2 + NH3 → Zr(NH2)3F + HF", "ωB97M-V": 115.8, "PW6B95-D3(BJ)": 116.8, "PBE0-D3(BJ)": 113.5, "r²SCAN-D4": 121.1}, {"member": "Zr(NH2)F3 + NH3 → Zr(NH2)2F2 + HF", "ωB97M-V": 112.5, "PW6B95-D3(BJ)": 112.6, "PBE0-D3(BJ)": 109.4, "r²SCAN-D4": 117.5}], "agreement": {"margin": 4.0, "all methods": {"on_each_member's_sign": {"agree": 38, "disagree": 1, "too_close_to_tell": 4}, "on_each_pair's_order": {"agree": 833, "disagree": 4, "too_close_to_tell": 66}}, "PW6B95-D3(BJ) against ωB97M-V": {"on_each_member's_sign": {"agree": 39, "disagree": 0, "too_close_to_tell": 4}, "on_each_pair's_order": {"agree": 847, "disagree": 2, "too_close_to_tell": 54}, "mean_difference": -0.47, "mean_absolute_difference_as_percent_of_the_mean_size": 4.5, "mean_absolute_difference_in_changes_between_members_as_percent_of_their_mean_size": 6.5}, "PBE0-D3(BJ) against ωB97M-V": {"on_each_member's_sign": {"agree": 39, "disagree": 0, "too_close_to_tell": 4}, "on_each_pair's_order": {"agree": 845, "disagree": 2, "too_close_to_tell": 56}, "mean_difference": -2.99, "mean_absolute_difference_as_percent_of_the_mean_size": 6.2, "mean_absolute_difference_in_changes_between_members_as_percent_of_their_mean_size": 6.5}, "r²SCAN-D4 against ωB97M-V": {"on_each_member's_sign": {"agree": 39, "disagree": 0, "too_close_to_tell": 4}, "on_each_pair's_order": {"agree": 838, "disagree": 3, "too_close_to_tell": 62}, "mean_difference": 8.1, "mean_absolute_difference_as_percent_of_the_mean_size": 13.4, "mean_absolute_difference_in_changes_between_members_as_percent_of_their_mean_size": 12.1}}}, {"quantity": "the enthalpy of the fastest path's highest saddle over the free reactants at 298 K, in kJ/mol", "methods_and_checks": ["Single points in def2-TZVPD in PySCF, on ωB97X-D3(BJ) structures (or in a few cases ωB97X-V's) that the learned potential OrbMol-v2 proposed, with harmonic thermal terms. Each is one reaction of free molecules in the gas, which was listed by rule, and the pair may react faster in another way. Against measurements on small molecules, ωB97M-V missed three of our five marks. Its reaction enthalpies are off by 7 kJ/mol on average (8%) in 27 cases with no transition metal, which passed, and by 20 (24%) in 14 with one, which missed. Its 16 rates of abstraction are off threefold on average, which passed. Its 12 other rates are off twentyfold, and their changes between like cases by 106%, which missed. The worst are its only two of transition metals: Ti(NMe2)4 with NH3 is ten million times too slow, for no known reason, and Fe(CO)4 with H2, which changes spin, 20,000 times too fast. Its 20 activation energies are off by 7 kJ/mol (42%), which missed. In that order CCSD(T), which lacks that Ti case, is off by 6%, 16%, elevenfold, eightfold and 21%. Four more cases have no calculated rate. Nearly all the rates are of silanes and germanes, and none is of Mo, W, Ru, Rh or Ir, nor of an exchange between centres, a silylation, an addition to an oxo or a transfer of O."], "members": [{"member": "Ir(NH2)3F3 + NH3 → Ir(NH2)4F2 + HF", "note": "Its own record has doubts.", "ωB97M-V": 22.0, "PW6B95-D3(BJ)": 32.1, "PBE0-D3(BJ)": 33.9, "r²SCAN-D4": 43.3}, {"member": "Mo(NH2)2F4 + NH3 → Mo(NH2)3F3 + HF", "ωB97M-V": 47.9, "PW6B95-D3(BJ)": 50.0, "PBE0-D3(BJ)": 44.9, "r²SCAN-D4": 44.7}, {"member": "Mo(NH2)F5 + NH3 → Mo(NH2)2F4 + HF", "ωB97M-V": 35.9, "PW6B95-D3(BJ)": 36.8, "PBE0-D3(BJ)": 34.0, "r²SCAN-D4": 35.4}, {"member": "Nb(NH2)2F3 + NH3 → Nb(NH2)3F2 + HF", "ωB97M-V": 51.6, "PW6B95-D3(BJ)": 50.7, "PBE0-D3(BJ)": 41.4, "r²SCAN-D4": 45.7}, {"member": "Nb(NH2)F4 + NH3 → Nb(NH2)2F3 + HF", "ωB97M-V": 54.7, "PW6B95-D3(BJ)": 57.4, "PBE0-D3(BJ)": 49.6, "r²SCAN-D4": 57.0}, {"member": "Pt(NH2)2F4 + NH3 → Pt(NH2)3F3 + HF", "note": "Its own record has doubts.", "ωB97M-V": 75.8, "PW6B95-D3(BJ)": 63.8, "PBE0-D3(BJ)": 65.8, "r²SCAN-D4": 44.0}, {"member": "Pt(NH2)3F3 + NH3 → Pt(NH2)4F2 + HF", "note": "Its own record has doubts.", "ωB97M-V": 55.9, "PW6B95-D3(BJ)": 55.7, "PBE0-D3(BJ)": 56.7, "r²SCAN-D4": 48.0}, {"member": "Rh(NH2)2F4 + NH3 → Rh(NH2)3F3 + HF (Rh(NH2)2F4 as a quartet)", "note": "Its own record has doubts.", "ωB97M-V": 23.7, "PW6B95-D3(BJ)": 23.6, "PBE0-D3(BJ)": 27.2, "r²SCAN-D4": 47.4}, {"member": "Rh(NH2)F5 + NH3 → Rh(NH2)2F4 + HF (Rh(NH2)2F4 as a quartet)", "note": "Its own record has doubts.", "ωB97M-V": -31.4, "PW6B95-D3(BJ)": -18.4, "PBE0-D3(BJ)": -11.2, "r²SCAN-D4": 19.0}, {"member": "Ru(NH2)2F3 + NH3 → Ru(NH2)3F2 + HF", "ωB97M-V": 3.9, "PW6B95-D3(BJ)": 7.0, "PBE0-D3(BJ)": -0.5, "r²SCAN-D4": -5.9}, {"member": "Ru(NH2)F4 + NH3 → Ru(NH2)2F3 + HF", "note": "Its own record has doubts.", "ωB97M-V": -40.3, "PW6B95-D3(BJ)": -34.9, "PBE0-D3(BJ)": -41.6, "r²SCAN-D4": -45.2}, {"member": "RuO(NH2)2F2 + NH3 → RuO(NH2)3F + HF", "ωB97M-V": 27.5, "PW6B95-D3(BJ)": 28.1, "PBE0-D3(BJ)": 20.5, "r²SCAN-D4": 14.5}, {"member": "RuO(NH2)F3 + NH3 → RuO(NH2)2F2 + HF", "note": "Its own record has doubts.", "ωB97M-V": -23.6, "PW6B95-D3(BJ)": -20.9, "PBE0-D3(BJ)": -27.3, "r²SCAN-D4": -32.6}, {"member": "SiF(NH2)3 + NH3 → Si(NH2)4 + HF", "note": "Its own record has doubts.", "ωB97M-V": 91.9, "PW6B95-D3(BJ)": 94.0, "PBE0-D3(BJ)": 85.2, "r²SCAN-D4": 86.0}, {"member": "SiF2(NH2)2 + NH3 → SiF(NH2)3 + HF", "ωB97M-V": 76.6, "PW6B95-D3(BJ)": 79.4, "PBE0-D3(BJ)": 68.9, "r²SCAN-D4": 68.7}, {"member": "SiF3NH2 + NH3 → SiF2(NH2)2 + HF", "ωB97M-V": 81.9, "PW6B95-D3(BJ)": 84.2, "PBE0-D3(BJ)": 74.3, "r²SCAN-D4": 73.7}, {"member": "Ta(NH2)2F3 + NH3 → Ta(NH2)3F2 + HF", "ωB97M-V": 58.8, "PW6B95-D3(BJ)": 58.3, "PBE0-D3(BJ)": 48.8, "r²SCAN-D4": 53.4}, {"member": "Ti(NH2)3F + NH3 → Ti(NH2)4 + HF", "ωB97M-V": 70.9, "PW6B95-D3(BJ)": 73.3, "PBE0-D3(BJ)": 66.1, "r²SCAN-D4": 66.2}, {"member": "W(NH2)2F4 + NH3 → W(NH2)3F3 + HF", "ωB97M-V": 70.0, "PW6B95-D3(BJ)": 71.2, "PBE0-D3(BJ)": 65.8, "r²SCAN-D4": 66.3}, {"member": "W(NH2)3F3 + NH3 → W(NH2)4F2 + HF", "ωB97M-V": 81.5, "PW6B95-D3(BJ)": 83.4, "PBE0-D3(BJ)": 77.9, "r²SCAN-D4": 75.1}, {"member": "W(NH2)F5 + NH3 → W(NH2)2F4 + HF", "ωB97M-V": 60.1, "PW6B95-D3(BJ)": 59.6, "PBE0-D3(BJ)": 54.0, "r²SCAN-D4": 56.3}, {"member": "WO(NH2)2F2 + NH3 → WO(NH2)3F + HF", "ωB97M-V": 35.8, "PW6B95-D3(BJ)": 37.0, "PBE0-D3(BJ)": 27.3, "r²SCAN-D4": 30.3}, {"member": "WO(NH2)3F + NH3 → WO(NH2)4 + HF", "ωB97M-V": 77.3, "PW6B95-D3(BJ)": 75.5, "PBE0-D3(BJ)": 62.8, "r²SCAN-D4": 67.1}], "agreement": {"margin": 4.0, "all methods": {"on_each_member's_sign": {"agree": 21, "disagree": 2}, "on_each_pair's_order": {"agree": 206, "disagree": 17, "too_close_to_tell": 30}}, "PW6B95-D3(BJ) against ωB97M-V": {"on_each_member's_sign": {"agree": 22, "disagree": 0, "too_close_to_tell": 1}, "on_each_pair's_order": {"agree": 231, "disagree": 2, "too_close_to_tell": 20}, "mean_difference": 1.67, "mean_absolute_difference_as_percent_of_the_mean_size": 5.9, "mean_absolute_difference_in_changes_between_members_as_percent_of_their_mean_size": 10.4}, "PBE0-D3(BJ) against ωB97M-V": {"on_each_member's_sign": {"agree": 22, "disagree": 0, "too_close_to_tell": 1}, "on_each_pair's_order": {"agree": 226, "disagree": 3, "too_close_to_tell": 24}, "mean_difference": -3.65, "mean_absolute_difference_as_percent_of_the_mean_size": 13.1, "mean_absolute_difference_in_changes_between_members_as_percent_of_their_mean_size": 18.0}, "r²SCAN-D4 against ωB97M-V": {"on_each_member's_sign": {"agree": 21, "disagree": 1, "too_close_to_tell": 1}, "on_each_pair's_order": {"agree": 209, "disagree": 13, "too_close_to_tell": 31}, "mean_difference": -2.17, "mean_absolute_difference_as_percent_of_the_mean_size": 20.5, "mean_absolute_difference_in_changes_between_members_as_percent_of_their_mean_size": 33.9}}}]}